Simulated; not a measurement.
{"formula": "MgMn6Si6", "space_group": "P6/mmm", "property": "plasma frequency and Fermi velocity", "method": {"name": "r²SCAN", "program": "The DFT code and BoltzTraP2 26.3.1", "known_error": "In our tests on 28 metals, its plasma frequencies missed the measured ones by 13% in the median and were mostly too high, most of all in the magnets Fe and FeSn, at 1.7 and 2.6 times the measured."}, "notes": ["BoltzTraP2 interpolated the bands from 350 irreducible k-points. The sums over the Fermi surface are at 300 K, without spin–orbit coupling. The plasma frequency is Drude's, unscreened. All electrons are taken to have one mean free path λ, which isn't calculated. Correlations that make electrons heavier are left out.", "These are the figures of the magnetic order that is given, and can change much with that order.", "The remaining notes are on the crystal's structure and ground state.", "r²SCAN can give a metal moments that are too large, or that the real one lacks, and can choose the wrong order."], "structure": {"cell": {"a": 5.014, "c": 7.799}, "sites": [["Mg", "1a", 0, 0, 0], ["Mn", "6i", 0.5, 0, 0.2515], ["Si", "2c", "1/3", "2/3", 0], ["Si", "2d", "1/3", "2/3", 0.5], ["Si", "2e", 0, 0, 0.3427]], "relaxed_in": "r²SCAN", "starting_structure": "a guess, made by putting other elements into another crystal's structure, and relaxing or resizing it with learned potentials"}, "values": {"plasma_frequency_eV": 2.61, "rms_fermi_velocity_1e5_m_per_s": 2.74, "resistivity_times_mean_free_path_1e-16_ohm_m2": 21.6, "lowest_plasma_frequency_eV": 2.0, "highest_plasma_frequency_eV": 2.86, "resistivity_times_mean_free_path_along_best_axis_1e-16_ohm_m2": 17.9, "resistivity_times_mean_free_path_along_worst_axis_1e-16_ohm_m2": 36.7}, "ground_state": {"method": "r²SCAN", "program": "dft", "energy_above_hull_meV_per_atom": 75, "magnetic_order": "antiferromagnetic"}, "notes_on_the_results": {"notes": ["The plasma frequency is 2.86 eV in the ab plane and 2.00 along c, with a root mean square of 2.61. On their own k-mesh, these sums have 0.45 states per eV and atom at the Fermi level.", "The resistivity times λ is 17.9 × 10⁻¹⁶ Ω m² in the ab plane and 36.7 along c, with a harmonic mean of 21.6."]}, "run_times": {"this_property": ["r²SCAN single point with band energies, 7 runs (26 atoms, 400 k-points, spin-polarised): from 44 s (bands at 148 k-points) to 2.6 min (bands at 320 k-points) on 16 vCPUs, summing to 11 min.", "BoltzTraP2, band interpolation and Boltzmann transport, 4 runs (26 atoms, 18 bands): from 4 s (24 irreducible k-points) to 5 s (350 irreducible k-points) on 4 vCPUs (AMD EPYC), summing to 18 s.", "Together these used 2.9 vCPU-hours."]}}